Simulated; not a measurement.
{"series": "Crystals of C and W", "what_changes": "the composition, and with it the structure", "about": "These values are gathered from the members' own records, and the series may have further members that aren't given here. A pair of members is compared in the methods that have both. The methods disagree on it if two put it in opposite orders, each by more than any stated margin, and it's otherwise too close to tell if one is within that margin. Signs are counted likewise. A percentage is null where the mean size is within the margin. Agreement between methods doesn't show that they're right.", "quantities": [{"quantity": "the static energy of formation from the elements, in eV an atom", "methods_and_checks": ["Plane-wave PAW DFT, with no Hubbard U or spin–orbit coupling. rev-vdW-DF2 made the structures, and the other functionals are single points on those. Each energy had a search for lower electronic states, and is extrapolated to no smearing. optB88-vdW is close kin to rev-vdW-DF2, so their agreement shows little, and RPBE has no dispersion, which leaves layered and molecular crystals strained or unbound. C is counted from graphite. This sort of solid hasn't been checked against measurements here."], "members": [{"member": "WC in P-6m2 (187)", "rev-vdW-DF2": -0.216, "r²SCAN+rVV10": -0.204, "optB88-vdW": -0.188, "RPBE": -0.121}, {"member": "W2C in Pbcn (60)", "rev-vdW-DF2": -0.066, "r²SCAN+rVV10": -0.021, "optB88-vdW": -0.045, "RPBE": -0.015}], "agreement": {"margin": 0.01, "all methods": {"on_each_member's_sign": {"agree": 2, "disagree": 0}, "on_each_pair's_order": {"agree": 1, "disagree": 0}}, "r²SCAN+rVV10 against rev-vdW-DF2": {"on_each_member's_sign": {"agree": 2, "disagree": 0}, "on_each_pair's_order": {"agree": 1, "disagree": 0}, "mean_difference": 0.0285, "mean_absolute_difference_as_percent_of_the_mean_size": 20.2, "mean_absolute_difference_in_changes_between_members_as_percent_of_their_mean_size": 22.0}, "optB88-vdW against rev-vdW-DF2": {"on_each_member's_sign": {"agree": 2, "disagree": 0}, "on_each_pair's_order": {"agree": 1, "disagree": 0}, "mean_difference": 0.0245, "mean_absolute_difference_as_percent_of_the_mean_size": 17.4, "mean_absolute_difference_in_changes_between_members_as_percent_of_their_mean_size": 4.7}, "RPBE against rev-vdW-DF2": {"on_each_member's_sign": {"agree": 2, "disagree": 0}, "on_each_pair's_order": {"agree": 1, "disagree": 0}, "mean_difference": 0.073, "mean_absolute_difference_as_percent_of_the_mean_size": 51.8, "mean_absolute_difference_in_changes_between_members_as_percent_of_their_mean_size": 29.3}}}]}